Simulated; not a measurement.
{"subject": "a clean grain boundary", "material": "TaC (rock salt)", "boundary": "Σ27 (115)[1-10] symmetric tilt boundary", "method": "Plane-wave PAW DFT in our DFT code, at 0 K, without vibrations or spin–orbit coupling. The cell is a periodic bicrystal of 60 atoms, with two equivalent boundaries about 13 Å apart. r²SCAN relaxed its atoms (to 0.01 eV/Å, from a shaken start in place of the program's test for saddles) and its third vector, with the other two held at r²SCAN's bulk lattice. The boundary's energy is the bicrystal's excess over the perfect crystal, on the same k-points in the plane. The work of separation is the energy to part one boundary into two faces in 2 times its repeat, so it has no plastic work and no larger reconstruction. The faces are as the cut leaves them, and may keep part of the boundary. They may also be rough, or rebuild within that repeat as they relax. r²SCAN relaxed the faces on a coarser mesh, and their energy is on one as fine as the bicrystal's. Wherever its k-points in the plane aren't the bicrystal's, the work counts from a further single point of the bicrystal on them. The values in PBEsol and RPBE are single points on r²SCAN's structures, scaled evenly to each method's own bulk volume. The bicrystal's mesh has 138 k-points, a Gaussian smearing of 0.15 eV is extrapolated to none, and the smooth cutoff's middle is 450 eV in r²SCAN, 450 eV in PBEsol and 450 eV in RPBE. The search for lower electronic states was on for these energies.", "search": "Potentials only proposed the structures. 1,468 trials, many with annealing, varied the grains' slide and the boundary's number of atoms, in repeats of up to 2 coincidence cells, at the crystal's own composition. Most ran on the learned potential NEP89, and the learned potential PET-MAD ranked the best. The first two searches, which were independent, ended on the same energy. r²SCAN relaxed 6 candidates, and this is the lowest that ended soundly, or the simplest within 0.003 J/m² plus 0.7% of it. The cut is the weakest that the potential found in 489 trials, in the boundary's own repeat and a larger one. It tried flat and wavy cuts, and others from annealing which side each atom goes to, on a fitted count of broken bonds.", "lab_check": "Our energies of conducting compounds' boundaries have no lab check, as we found no usable measurement.", "our_tests": "These are of samples from all our crystals. Of 62 boundaries searched again, about three times as long and from other seeds, 4 fell by 3 to 5% in energy and no other by over 1%. In 30, grains 1.7 times as thick changed the energy by 1.3% on average (at most 6.5%), and the excess volume by 0.03 Å (10% of its mean). Relaxing 13 again, with no symmetry and the program's own tolerances and test for saddles, left 12 within 0.5%, while one grain of the other transformed. On six, VASP's r²SCAN was within 3% of our DFT code's in the work of separation, and in the energy within 4%, or 0.003 J/m² for a twin of 0.02.", "doubts": ["Its work of separation is an upper bound, as a larger repeat or a further search may find a weaker cut."], "geometry": {"relation": "The upper grain is the lower one turned by 180° about the boundary's normal.", "disorientation_deg": 31.6, "lower_grain's_directions": {"x": "[1-10]", "y": "[55-2]"}, "r²SCAN_lattice_constants_A": [4.462, 4.462, 4.462], "in_series": ["symmetric tilt about [1-10], at 31.6° (the tilt angle, which is 0° on (001))"]}, "boundary_energy_J_m2": {"r²SCAN": 2.093, "PBEsol": 2.135, "RPBE": 1.85}, "work_of_separation_J_m2": {"r²SCAN": 2.68, "PBEsol": 2.97, "RPBE": 2.13}, "agreement": "The methods agree on the sign of the boundary's energy, and span 14% of r²SCAN's value. The methods agree on the sign of the work of separation, and span 31% of r²SCAN's value.", "r²SCAN_plain_faces": {"about": "r²SCAN relaxed the perfect crystal's slab, 14 Å thick or more and in its smallest repeat, at the flat cut on this plane that the potential found weakest. Where the grains' planes differ, it's the mean of their two slabs. The work to those faces is the work of that cleaving less the boundary's energy.", "work_of_cleaving_the_perfect_crystal_J_m2": 4.98, "work_of_separation_to_those_faces_J_m2": 2.89}, "r²SCAN_form": {"about": "A bond joins unlike atoms within 2.79 Å, so any between like atoms go uncounted. An atom is disturbed if its nearest shells, of twelve or more atoms, lie, as a root mean square, over a tenth of the shortest bond from their places in either grain. A hole's radius is the distance from its middle to the nearest nucleus. Counts are for one boundary.", "excess_volume_A3_per_A2": 0.52, "repeat_in_coincidence_cells": 1, "repeat's_area_A2": 25.9, "the_boundary's_plane_is": "no mirror or glide plane", "disturbed_atoms_per_nm2": 50.3, "net_bonds_missing_per_nm2": 11.6, "bonds_cut_in_separation_per_nm2": 17.4, "shortest_distances_A": {"bicrystal": {"C–C": 1.48, "C–Ta": 2.05, "Ta–Ta": 2.96}, "bulk": {"C–C": 3.16, "C–Ta": 2.23, "Ta–Ta": 3.16}}, "roomiest_hole's_radius_A": {"bicrystal": 2.31, "bulk": 1.93}}, "r²SCAN_sites": {"about": "The 12 most disturbed of the boundary's unlike sites, and then the bulk's.", "columns": ["element", "height_over_the_boundary_A", "in_each_repeat", "bonds", "shortest_bond_A", "mean_bond_A", "voronoi_volume_A3", "bader_charge_e"], "rows": [["C", 0.36, 1, 5, 2.27, 2.37, 12.2, -1.27], ["Ta", 0.52, 1, 5, 2.13, 2.25, 12.5, 1.61], ["Ta", -1.13, 1, 5, 2.16, 2.22, 13.2, 1.69], ["C", 1.41, 1, 5, 2.27, 2.3, 10.7, -1.43], ["C", 0.62, 1, 6, 2.16, 2.3, 12.8, -1.91], ["Ta", 1.32, 1, 5, 2.05, 2.2, 13.3, 1.87], ["Ta", 1.98, 1, 7, 2.25, 2.28, 11.5, 1.82], ["Ta", -2.87, 1, 5, 2.1, 2.2, 13.2, 1.83], ["C", -1.54, 1, 6, 2.13, 2.21, 10.7, -2.0], ["C", -2.29, 1, 5, 2.19, 2.22, 14.4, -1.89], ["Ta", -2.01, 1, 6, 2.14, 2.29, 11.8, 1.98], ["C", 2.54, 1, 6, 2.13, 2.21, 10.7, -2.01], ["Ta", "bulk", null, 6, 2.23, 2.23, 11.1, 2.01], ["C", "bulk", null, 6, 2.23, 2.23, 11.1, -2.01]]}, "r²SCAN_other_forms": [{"repeat_in_coincidence_cells": 2, "boundary_energy_J_m2": 2.239, "excess_volume_A3_per_A2": 0.49}, {"repeat_in_coincidence_cells": 1, "boundary_energy_J_m2": 2.251, "excess_volume_A3_per_A2": 0.45}], "r²SCAN_structure": {"about": "The relaxed bicrystal, in Cartesian Å. One boundary lies at z = 13.40, and the other at about 0.", "cell": [[3.155, 0.0, 0.0], [1.578, 8.197, 0.0], [0.0, 0.0, 26.797]], "atoms": ["C 0.79 1.70 0.36", "Ta 3.94 4.38 0.52", "C 2.37 5.84 0.62", "Ta 3.94 7.23 1.32", "C 0.79 0.65 1.41", "Ta 2.37 2.20 1.98", "C 0.79 3.70 2.54", "Ta 2.37 5.21 2.95", "C 3.94 6.78 3.32", "Ta 0.79 0.13 3.74", "C 2.37 1.61 4.17", "Ta 0.79 3.10 4.63", "C 2.37 4.64 5.07", "Ta 3.94 6.20 5.40", "C 2.37 7.70 5.88", "Ta 2.37 0.99 6.38", "C 0.79 2.53 6.75", "Ta 2.37 4.06 7.21", "C 3.94 5.58 7.59", "Ta 2.37 7.07 8.08", "C 2.37 0.41 8.49", "Ta 0.79 1.95 8.86", "C 2.37 3.46 9.35", "Ta 3.94 5.00 9.77", "C 2.37 6.51 10.21", "Ta 3.94 8.10 10.53", "C 0.79 1.31 11.11", "Ta 2.37 2.80 11.39", "C 3.94 4.35 11.86", "Ta 2.37 5.84 12.27", "C 3.94 6.49 13.76", "Ta 0.79 3.82 13.92", "C 2.37 2.36 14.02", "Ta 0.79 0.97 14.72", "C 3.94 7.54 14.81", "Ta 2.37 5.99 15.38", "C 3.94 4.50 15.94", "Ta 2.37 2.98 16.35", "C 0.79 1.42 16.72", "Ta 3.94 8.07 17.14", "C 2.37 6.59 17.57", "Ta 3.94 5.10 18.03", "C 2.37 3.56 18.47", "Ta 0.79 1.99 18.80", "C 2.37 0.50 19.28", "Ta 2.37 7.21 19.77", "C 3.94 5.66 20.15", "Ta 2.37 4.14 20.61", "C 0.79 2.62 20.99", "Ta 2.37 1.13 21.47", "C 2.37 7.79 21.89", "Ta 3.94 6.25 22.26", "C 2.37 4.73 22.75", "Ta 0.79 3.19 23.17", "C 2.37 1.69 23.61", "Ta 0.79 0.10 23.93", "C 3.94 6.89 24.51", "Ta 2.37 5.40 24.79", "C 0.79 3.85 25.26", "Ta 2.37 2.36 25.67"]}, "run_times": ["search for the boundary's low forms, on the learned potential NEP89 (in LAMMPS) and the learned potential PET-MAD, 2 runs: 741 to 877 s each on 16 vCPUs (AMD EPYC).", "r²SCAN relaxation of the bulk, in our DFT code (2 atoms): 16 s on 16 vCPUs (AMD EPYC).", "r²SCAN relaxation of one form of the boundary, with single points of it and of the perfect crystal, in our DFT code, 6 runs (56 to 112 atoms): 398 to 2,264 s each on 16 vCPUs (AMD EPYC, Intel Xeon).", "r²SCAN single points of the bicrystal and the perfect crystal, in our DFT code, 2 runs (60 atoms): 1,039 to 1,249 s each on 16 vCPUs (AMD EPYC, Intel Xeon).", "search for the weakest cut, on the learned potential PET-MAD, 2 runs (60 to 120 atoms): 69 to 183 s each on 16 vCPUs (AMD EPYC).", "r²SCAN relaxation and single point of the cleaved cell, in our DFT code, 3 runs (34 to 60 atoms): 436 to 1,984 s each on 16 vCPUs (AMD EPYC, Intel Xeon, Intel Xeon 6975P-C).", "search for the weakest cut, by annealing on broken bonds and then on the learned potential PET-MAD, 2 runs (60 to 120 atoms): 119 to 365 s each on 16 vCPUs (AMD EPYC).", "r²SCAN relaxation and single point of the cleaved cell, in our DFT code (120 atoms): 79 s on one H100.", "r²SCAN single point of the bicrystal, on the k-points of its wider cleaved cell, in our DFT code (60 atoms): 40 s on one H100.", "PBEsol relaxation of the bulk, in our DFT code (2 atoms): 16 s on 16 vCPUs (AMD EPYC).", "PBEsol single points of the bicrystal and the perfect crystal, in our DFT code (60 atoms): 685 s on 16 vCPUs (Intel Xeon).", "PBEsol single point of the cleaved cell, in our DFT code (120 atoms): 54 s on one H100.", "PBEsol single point of the bicrystal, on the k-points of its wider cleaved cell, in our DFT code (60 atoms): 28 s on one H100.", "RPBE relaxation of the bulk, in our DFT code (2 atoms): 18 s on 16 vCPUs (AMD EPYC).", "RPBE single points of the bicrystal and the perfect crystal, in our DFT code (60 atoms): 934 s on 16 vCPUs (Intel Xeon).", "RPBE single point of the cleaved cell, in our DFT code (120 atoms): 47 s on one H100.", "RPBE single point of the bicrystal, on the k-points of its wider cleaved cell, in our DFT code (60 atoms): 26 s on one H100.", "r²SCAN single points of the bicrystal and the perfect crystal, in our DFT code (112 atoms): 1,399 s on 32 vCPUs (AMD EPYC 9755).", "search for the perfect crystal's weakest flat cut, on the learned potential PET-MAD (34 atoms): 25 s on 8 vCPUs (AMD EPYC)."]}